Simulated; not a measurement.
{"property": "how strain changes a point defect's energies", "host": "monoclinic ZrO2", "formula": "ZrO2", "defect": "Nb on a site of Zr", "symbol": "Nb_Zr", "method": "Plane-wave PAW DFT, in a supercell of 144 sites with one k-point away from Γ, Gaussian smearing of 0.01 eV and no symmetry, at 0 K and without vibrations, dispersion or spin–orbit coupling. Each charge starts from its own lowest site, structure and spin, which a search of many sites, rebonded shapes and random moves had found in r²SCAN and HSE06, without strain and with an older build. HSE06 relaxed the atoms to 0.005 eV/Å without strain, and to 0.01 at each strain of the series. DD-r²SCAN and r²SCAN each moved the atoms again, without strain. Each method has its own lattice and elastic constants, and its cutoff's middle is 510 eV in HSE06, 570 eV in DD-r²SCAN and 570 eV in r²SCAN. DD-r²SCAN is a dielectric-dependent global hybrid on r²SCAN, whose 20.6% of exact exchange is the inverse of r²SCAN's optical permittivity. Each relaxed cell was searched for lower electronic states, with an open shell's net spin held. A strained one starts from the unstrained structure and magnetic order, so another form may come lower under strain. Dipoles come from the stress less the perfect supercell's, averaged over the defect's own symmetry. Charged formation energies have Kumagai and Oba's correction, with r²SCAN's static permittivity and its slope in the strain. Their dipoles take the band edge's own slope, in place of the program's estimated offset.", "known_error": "Against measurements, and as a share of their mean size, HSE06 missed the volumes of 12 dopants in Si, Ge, GaAs and diamond by 20% on average, the pressure shifts of 16 levels in Si, Ge, GaAs and InP by 19%, and the traceless dipoles of 6 defects in Si and diamond by 26%, with every clear sign right. Most of those levels' shifts are largely the band's own. No other host was checked, and so no oxide or nitride.", "definitions": "Strain and stress are positive in tension. The conventional cell's a lies along x and its b in the plane of x and y, and tensors are listed as xx, yy, zz, yz, xz and xy. The elastic dipole is minus the formation energy's slope in the strain, with the atoms' chemical potentials fixed. The relaxation volume is that energy's slope in the pressure, where 1 Å³ is 6.24 meV/GPa. It's the crystal's change of volume at a fixed number of sites. An atom's listed neighbours are only its nearest, and may leave out bonds that are over about a tenth longer. A charged defect's values depend on where its electrons go, and have the Fermi level tied to the valence band's top unless they name the conduction band. Where a strain splits either edge, dipoles and slopes take its mean, while the series takes the highest valence state and the lowest conduction one. Under biaxial strain the crystal is a film on the named plane with a free face, and under uniaxial stress a bar along the named direction with free sides, both by linear elasticity. The values hold only for the printed form and its copies under the host's symmetry. Any form on an unlike site or along an unlike bond wasn't strained, though it can lie close in energy and have slopes of the other sign.", "notes": ["All the methods share a supercell and k-point that needn't have the host's symmetry. Where an unpaired electron has nearly equal orbitals to choose from, that can pick one or turn the dipole."], "host_crystal": {"space_group": "P2_1/c", "a_b_c_Å": {"HSE06": [5.15, 5.197, 5.323], "DD-r²SCAN": [5.135, 5.199, 5.305], "r²SCAN": [5.153, 5.225, 5.33]}, "β_in_HSE06_degrees": 99.6, "volume_per_atom_Å3": {"HSE06": 11.71, "DD-r²SCAN": 11.65, "r²SCAN": 11.8}, "bulk_modulus_GPa": {"HSE06": 203, "DD-r²SCAN": 185, "r²SCAN": 176}, "elastic_constants_in_HSE06_GPa": {"C11": 344, "C12": 177, "C13": 107, "C15": 45, "C22": 393, "C23": 170, "C25": -6, "C33": 293, "C35": 1, "C44": 87, "C46": -10, "C55": 92, "C66": 130}, "band_gap_eV": {"HSE06": 5.3, "DD-r²SCAN": 6.02, "r²SCAN": 4.15}, "gap_under_pressure_meV_per_GPa": {"HSE06": -3.6, "DD-r²SCAN": 1.9, "r²SCAN": 0.8}, "dipole_to_add_per_unit_charge_for_the_conduction_band_in_HSE06_eV": [0.1, 3.7, -3.5, 0.0, -2.1, 0.0]}, "states": [{"charge": 1, "net_spin_μB": 0, "structure_in_HSE06": {"point_group_within_0.1_Å": "1", "in_words": "One Nb has 7 O at 1.91 to 2.26 Å, and lies on a site of Zr, which in the perfect crystal has 7 neighbours at a mean 2.15 Å.", "nearest_atoms_Å": ["Nb 0.00 0.00 0.00", "O -1.14 1.37 0.68", "O -1.58 -1.11 -0.29", "O 0.65 -1.43 1.31", "O 1.52 1.04 -0.92", "O -0.70 0.62 -1.84", "O 1.11 1.00 1.61", "O 1.10 -1.55 -1.23"]}, "Bader_charges_and_volumes_in_HSE06": "Nb +2.95 e and 8.9 Å³; the perfect host's O -1.36 e and 12.7 Å³; the perfect host's Zr +2.73 e and 9.8 Å³", "elastic_dipole_eV": {"HSE06": [-8.3, -5.3, -1.9, 0.6, 0.0, 0.9], "DD-r²SCAN": [-9.0, -5.6, -3.3, 0.5, 0.1, 1.0], "r²SCAN": [-8.2, -4.9, -2.8, 0.5, 0.1, 0.9]}, "relaxation_volume_Å3": {"HSE06": -3.9, "DD-r²SCAN": -5.0, "r²SCAN": -4.7}, "relaxation_volume_with_the_Fermi_level_at_the_conduction_band_Å3": {"HSE06": -4.5, "DD-r²SCAN": -4.7, "r²SCAN": -4.6}, "slopes_of_the_formation_energy": {"meV_per_%_of_biaxial_strain": {"(0 0 1)": {"HSE06": 118, "DD-r²SCAN": 113, "r²SCAN": 103}}, "meV_per_%_of_strain_under_uniaxial_stress": {"[1 0 0]": {"HSE06": 60, "DD-r²SCAN": 66, "r²SCAN": 60}}}}, {"charge": 0, "net_spin_μB": 1, "structure_in_HSE06": {"point_group_within_0.04_Å": "1", "in_words": "One Nb has 7 O at 2.00 to 2.26 Å, and lies on a site of Zr, which in the perfect crystal has 7 neighbours at a mean 2.15 Å. The largest moments, in μB, are 0.76 on Nb.", "nearest_atoms_Å": ["Nb 0.00 0.00 0.00", "O 1.17 1.44 -0.75", "O 1.65 -1.17 0.29", "O 0.72 0.63 1.84", "O -1.56 1.08 0.96", "O -0.62 -1.50 -1.41", "O -1.12 1.01 -1.64", "O -1.10 -1.56 1.21"]}, "Bader_charges_and_volumes_in_HSE06": "Nb +2.57 e and 10.3 Å³", "elastic_dipole_eV": {"HSE06": [-3.5, -3.6, -1.9, -0.2, -1.1, -1.3], "DD-r²SCAN": [-3.3, -3.7, -1.5, -0.3, -1.3, -1.3], "r²SCAN": [-3.2, -3.7, -1.6, -0.3, -1.4, -1.4]}, "relaxation_volume_Å3": {"HSE06": -2.0, "DD-r²SCAN": -1.7, "r²SCAN": -1.7}, "slopes_of_the_formation_energy": {"meV_per_%_of_biaxial_strain": {"(0 0 1)": {"HSE06": 47, "DD-r²SCAN": 49, "r²SCAN": 48}}, "meV_per_%_of_strain_under_uniaxial_stress": {"[1 0 0]": {"HSE06": 12, "DD-r²SCAN": 9, "r²SCAN": 7}}}}, {"charge": -1, "net_spin_μB": 2, "structure_in_HSE06": {"point_group_within_0.04_Å": "1", "in_words": "One Nb has 7 O at 2.10 to 2.27 Å, and lies on a site of Zr, which in the perfect crystal has 7 neighbours at a mean 2.15 Å. The largest moments, in μB, are 1.46 on Nb.", "nearest_atoms_Å": ["Nb 0.00 0.00 0.00", "O 1.76 -1.13 0.28", "O 1.26 1.52 -0.79", "O 0.80 0.70 1.85", "O -1.61 1.13 1.01", "O -0.62 -1.52 -1.49", "O -1.08 -1.58 1.20", "O -1.12 1.06 -1.67"]}, "Bader_charges_and_volumes_in_HSE06": "Nb +2.15 e and 12.1 Å³", "elastic_dipole_eV": {"HSE06": [3.5, -0.2, -1.4, 0.5, -1.9, 0.4], "DD-r²SCAN": [4.9, 0.2, 0.6, 0.5, -2.0, 0.5], "r²SCAN": [3.6, -0.8, 0.0, 0.4, -2.4, 0.3]}, "relaxation_volume_Å3": {"HSE06": 0.8, "DD-r²SCAN": 2.6, "r²SCAN": 2.0}, "relaxation_volume_with_the_Fermi_level_at_the_conduction_band_Å3": {"HSE06": 1.4, "DD-r²SCAN": 2.3, "r²SCAN": 1.9}, "slopes_of_the_formation_energy": {"meV_per_%_of_biaxial_strain": {"(0 0 1)": {"HSE06": -55, "DD-r²SCAN": -51, "r²SCAN": -37}}, "meV_per_%_of_strain_under_uniaxial_stress": {"[1 0 0]": {"HSE06": -47, "DD-r²SCAN": -59, "r²SCAN": -53}}}}], "levels": [{"transition": "(+1/0)", "above_the_valence_band_eV": {"HSE06": 3.83, "DD-r²SCAN": 4.17, "r²SCAN": 3.22}, "growth_of_its_distance_from_the_valence_band_meV_per_GPa": {"HSE06": 12, "DD-r²SCAN": 21, "r²SCAN": 19}, "growth_of_its_distance_from_the_conduction_band_meV_per_GPa": {"HSE06": -15, "DD-r²SCAN": -19, "r²SCAN": -18}}, {"transition": "(0/-1)", "above_the_valence_band_eV": {"HSE06": 4.48, "DD-r²SCAN": 4.81, "r²SCAN": 3.71}, "growth_of_its_distance_from_the_valence_band_meV_per_GPa": {"HSE06": 18, "DD-r²SCAN": 27, "r²SCAN": 24}, "growth_of_its_distance_from_the_conduction_band_meV_per_GPa": {"HSE06": -21, "DD-r²SCAN": -25, "r²SCAN": -23}}], "agreement_of_the_methods": "Each of the defect's volumes and slopes has 3 methods. Of the 15 that aren't close to zero, they agree on every sign, and their range is a median 21% of the largest size. They agree on the order of the charges' volumes.", "series_in_HSE06": {"hydrostatic_pressure": {"volume_change_%": [-1.5, 0.0, 1.5], "pressure_GPa": [2.91, 0.0, -3.05], "band_gap_eV": [5.294, 5.296, 5.311], "charge_+1": {"change_in_formation_energy_meV": [-83, 0, 64], "the_same_at_the_conduction_band_meV": [-85, 0, 79], "mean_distance_from_Nb_to_its_5_nearest_O_Å": [2.006, 2.007, 2.007]}, "charge_0": {"change_in_formation_energy_meV": [-36, 0, 41], "mean_distance_from_Nb_to_its_6_nearest_O_Å": [2.098, 2.105, 2.112]}, "charge_-1": {"change_in_formation_energy_meV": [29, 0, -7], "mean_distance_from_Nb_to_its_7_nearest_O_Å": [2.178, 2.189, 2.201]}, "(+1/0)_above_the_valence_band_eV": [3.882, 3.835, 3.811], "(0/-1)_above_the_valence_band_eV": [4.548, 4.483, 4.435]}, "biaxial_strain_on_(0 0 1)": {"strain_%": [-2.0, -1.0, 0.0, 1.0, 2.0], "stress_GPa": [-8.19, -4.09, 0.0, 3.97, 7.74], "volume_change_per_unit_strain": 1.05, "band_gap_eV": [5.553, 5.396, 5.296, 5.226, 5.17], "rise_of_the_valence_top_beyond_its_mean_slope_meV": [-42, -12, 0, -10, -36], "charge_+1": {"change_in_formation_energy_meV": [-284, -131, 0, 103, 182], "the_same_at_the_conduction_band_meV": [-27, -31, 0, 33, 56], "mean_distance_from_Nb_to_its_5_nearest_O_Å": [1.991, 1.999, 2.007, 2.013, 2.018]}, "charge_0": {"change_in_formation_energy_meV": [-103, -50, 0, 43, 78], "mean_distance_from_Nb_to_its_6_nearest_O_Å": [2.095, 2.1, 2.105, 2.111, 2.116]}, "charge_-1": {"change_in_formation_energy_meV": [125, 60, 0, -51, -95], "mean_distance_from_Nb_to_its_7_nearest_O_Å": [2.171, 2.18, 2.189, 2.199, 2.208]}, "(+1/0)_above_the_valence_band_eV": [4.015, 3.916, 3.835, 3.775, 3.731], "(0/-1)_above_the_valence_band_eV": [4.711, 4.593, 4.483, 4.388, 4.31]}, "uniaxial_stress_along_[1 0 0]": {"strain_%": [-1.0, 0.0, 1.0], "stress_GPa": [-2.3, 0.0, 2.43], "volume_change_per_unit_strain": 0.47, "band_gap_eV": [5.296, 5.296, 5.285], "charge_+1": {"change_in_formation_energy_meV": [-60, 0, 58], "the_same_at_the_conduction_band_meV": [-60, 0, 47], "mean_distance_from_Nb_to_its_5_nearest_O_Å": [2.006, 2.007, 2.008]}, "charge_0": {"change_in_formation_energy_meV": [-12, 0, 12], "mean_distance_from_Nb_to_its_6_nearest_O_Å": [2.104, 2.105, 2.107]}, "charge_-1": {"change_in_formation_energy_meV": [48, 0, -46], "mean_distance_from_Nb_to_its_7_nearest_O_Å": [2.187, 2.189, 2.192]}, "(+1/0)_above_the_valence_band_eV": [3.882, 3.835, 3.789], "(0/-1)_above_the_valence_band_eV": [4.543, 4.483, 4.425]}}, "run_times": ["HSE06 relaxation and search for lower states of the perfect supercell, in the DFT code (144 atoms): 37 s on one H200.", "HSE06 relaxation and search for lower states, in the DFT code, 3 runs (144 atoms): 35 to 54 s each on one H100.", "HSE06 relaxations and searches for lower states under strain of the perfect supercell, in the DFT code, 2 runs (144 atoms): 54 to 107 s each on one H100.", "HSE06 relaxations and searches for lower states under strain of the perfect supercell, in the DFT code (144 atoms): 51 s on one H200.", "HSE06 relaxations and searches for lower states under strain, in the DFT code, 3 runs (144 atoms): 219 to 346 s each on one H100.", "DD-r²SCAN relaxation and search for lower states of the perfect supercell, in the DFT code (144 atoms): 49 s on one H200.", "DD-r²SCAN relaxation and search for lower states, in the DFT code, 3 runs (144 atoms): 46 to 54 s each on one H100.", "r²SCAN relaxation and search for lower states of the perfect supercell, in the DFT code (144 atoms): 147 s on 8 vCPUs (AMD EPYC).", "r²SCAN relaxation and search for lower states, in the DFT code, 3 runs (144 atoms): 473 to 861 s each on 8 vCPUs (AMD EPYC, Intel Xeon)."]}